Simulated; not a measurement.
{"formula": "RbScCl4", "space_group": "Pbcn", "property": "Bader charges", "method": {"name": "r²SCAN+rVV10, with Bader's analysis of the density", "program": "our DFT code", "known_error": "In our tests on over 100 crystals, our DFT code's and VASP's mean charges of an element differed by 0.01 e in the median, and by about 0.3 e at most, in perchlorates, where our DFT code's match a calculation with all the electrons."}, "notes": ["A Bader charge is not an oxidation state: in a salt it's usually smaller, and in an alloy it also counts how the atoms share the space.", "Our own script averages the atoms' charges, and gives any maximum of the density on a bond between two like atoms of a non-metal or metalloid to those atoms.", "The remaining notes are on the crystal's structure and ground state.", "The gap of a halide in r²SCAN+rVV10 is typically 25 to 35% too narrow, by our tests."], "values": {"mean_charges_e": {"Rb": 0.89, "Sc": 2.02, "Cl": -0.73}, "mean_basin_volumes_Å3": {"Rb": 29.0, "Sc": 9.7, "Cl": 34.3}}, "structure": {"cell": {"a": 7.251, "b": 16.755, "c": 6.404}, "sites": [["Rb", "4c", 0, 0.1703, 0.25], ["Sc", "4c", 0, 0.4338, 0.25], ["Cl", "8d", 0.189, 0.4546, 0.5752], ["Cl", "8d", 0.2171, 0.3351, 0.1349]], "relaxed_in": "r²SCAN+rVV10", "starting_structure": "a guess, made by putting other elements into another crystal's structure, and relaxing or resizing it with learned potentials"}, "ground_state": {"method": "r²SCAN+rVV10", "program": "our DFT code", "energy_above_hull_meV_per_atom": 39, "magnetic_order": "none"}, "notes_on_the_results": {"notes": ["The basins leave out 10% of the cell, where the density is under 0.001 electrons per bohr³."]}, "run_times": {"this_property": ["Our DFT code, r²SCAN+rVV10 single point with Bader charges (24 atoms, 60 k-points): 28 s on 16 vCPUs (Intel Xeon)."]}}